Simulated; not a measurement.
{"series": "Wet etching by water, helped by H₃PO₄, with 3 further water molecules: Si(NH₂)₃ bound to N", "what_changes": "the group that leaves", "about": "These values are gathered from the members' own records, and the series may have further members that aren't given here. A pair of members is compared in the methods that have both. The methods disagree on it if two put it in opposite orders, each by more than any stated margin, and it's otherwise too close to tell if one is within that margin. Signs are counted likewise. A percentage is null where the mean size is within the margin. Agreement between methods doesn't show that they're right.", "quantities": [{"quantity": "the free-energy barrier at 25 °C, in kJ/mol, as the largest rise from the separate reactants, their complex or an intermediate", "methods_and_checks": ["Each cluster is a free molecule, whose name gives the bond that breaks after a dash, or as atoms 1 and 2 of its SMILES, and one step's rate isn't a film's etch rate. The functionals' values are def2-TZVPD single points by PySCF 2.15.1, in SMD water unless another continuum is named, on B3LYP-D4's structures, which a learned potential proposed, and with B3LYP-D4's vibrations. Any CCSD(T) is Psi4 1.11's DLPNO, with MP2's correction to the basis limit and ωB97M-V's solvation. The separate reactants are the cluster alone, and the etchant with its waters, each at 1 mol/L but for water, which is pure. Every method's barrier is along the path whose top is the lowest found by ωB97M-V, though it may start from a minimum beside that path, and every method's highest free energy is on that same path, which needn't be the lowest by the other methods. These calculations missed their check against measurements. ωB97M-V's barriers are 13 kJ/mol (17%) off on average for molecules in water, and order 49 of 53 clearly different pairs rightly, but its differences are about as far off as the measured ones are large. Against films' etch rates it's 27 kJ/mol (30%) off for Si, Ge and their compounds, and 44 (54%) too low for metals' oxides. It orders only 24 of 35 clear pairs of films rightly, and wrongly makes nitride faster than silica in dilute HF, and Ge slower than Si in H₂O₂.", "Water's own path also runs in such a bath, so a barrier above water's doesn't mean that this etchant slows the step."]}, {"quantity": "the path's highest free energy above the separate reactants at 25 °C, in kJ/mol", "methods_and_checks": ["Each cluster is a free molecule, whose name gives the bond that breaks after a dash, or as atoms 1 and 2 of its SMILES, and one step's rate isn't a film's etch rate. The functionals' values are def2-TZVPD single points by PySCF 2.15.1, in SMD water unless another continuum is named, on B3LYP-D4's structures, which a learned potential proposed, and with B3LYP-D4's vibrations. Any CCSD(T) is Psi4 1.11's DLPNO, with MP2's correction to the basis limit and ωB97M-V's solvation. The separate reactants are the cluster alone, and the etchant with its waters, each at 1 mol/L but for water, which is pure. Every method's barrier is along the path whose top is the lowest found by ωB97M-V, though it may start from a minimum beside that path, and every method's highest free energy is on that same path, which needn't be the lowest by the other methods. These calculations missed their check against measurements. ωB97M-V's barriers are 13 kJ/mol (17%) off on average for molecules in water, and order 49 of 53 clearly different pairs rightly, but its differences are about as far off as the measured ones are large. Against films' etch rates it's 27 kJ/mol (30%) off for Si, Ge and their compounds, and 44 (54%) too low for metals' oxides. It orders only 24 of 35 clear pairs of films rightly, and wrongly makes nitride faster than silica in dilute HF, and Ge slower than Si in H₂O₂.", "Water's own path also runs in such a bath, so a barrier above water's doesn't mean that this etchant slows the step."], "members": [{"member": "Si(NH₂)₃–NHSiH₃", "ωB97M-V": 5.1, "PBE0-D3(BJ)": 2.6, "r²SCAN-D4": 1.7, "LC-ωPBE-D3(BJ)": -1.5, "ωB97M-V in C-PCM": 17.1}, {"member": "Si(NH₂)₃–N(SiH₃)₂", "ωB97M-V": 10.6, "PBE0-D3(BJ)": 7.9, "r²SCAN-D4": 8.2, "LC-ωPBE-D3(BJ)": 5.8, "ωB97M-V in C-PCM": 21.6}, {"member": "Si(NH₂)₃–NHSi(NH₂)₃", "ωB97M-V": -4.0, "PBE0-D3(BJ)": -15.2, "r²SCAN-D4": -14.0, "LC-ωPBE-D3(BJ)": -15.2, "ωB97M-V in C-PCM": 20.1}, {"member": "Si(NH₂)₃–NHSiF₃", "ωB97M-V": 14.3, "PBE0-D3(BJ)": 12.1, "r²SCAN-D4": 9.7, "LC-ωPBE-D3(BJ)": 9.1, "ωB97M-V in C-PCM": 29.7}, {"member": "Si(NH₂)₃–NHSi(CH₃)₃", "ωB97M-V": 2.4, "PBE0-D3(BJ)": -3.7, "r²SCAN-D4": -3.9, "LC-ωPBE-D3(BJ)": -4.3, "ωB97M-V in C-PCM": 16.3}, {"member": "Si(NH₂)₃–NHCH₃", "ωB97M-V": -3.5, "PBE0-D3(BJ)": -7.0, "r²SCAN-D4": -9.5, "LC-ωPBE-D3(BJ)": -7.8, "ωB97M-V in C-PCM": 14.1}, {"member": "Si(NH₂)₃–N(CH₃)₂", "ωB97M-V": -10.0, "PBE0-D3(BJ)": -13.7, "r²SCAN-D4": -13.8, "LC-ωPBE-D3(BJ)": -17.8, "ωB97M-V in C-PCM": 13.9}, {"member": "Si(NH₂)₃–N(CH₃)SiH₃", "ωB97M-V": 2.0, "PBE0-D3(BJ)": -3.7, "r²SCAN-D4": -2.6, "LC-ωPBE-D3(BJ)": -2.6, "ωB97M-V in C-PCM": 18.5}, {"member": "Si(NH₂)₃–NHBH₂", "ωB97M-V": 8.0, "PBE0-D3(BJ)": 0.0, "r²SCAN-D4": 2.0, "LC-ωPBE-D3(BJ)": 1.4, "ωB97M-V in C-PCM": 26.4}], "agreement": {"margin": 4.0, "all methods": {"on_each_member's_sign": {"agree": 2, "disagree": 4, "too_close_to_tell": 3}, "on_each_pair's_order": {"agree": 14, "disagree": 2, "too_close_to_tell": 20}}, "PBE0-D3(BJ) against ωB97M-V": {"on_each_member's_sign": {"agree": 3, "disagree": 0, "too_close_to_tell": 6}, "on_each_pair's_order": {"agree": 24, "disagree": 0, "too_close_to_tell": 12}, "mean_difference": -5.07, "mean_absolute_difference_as_percent_of_the_mean_size": 76.1, "mean_absolute_difference_in_changes_between_members_as_percent_of_their_mean_size": 36.8}, "r²SCAN-D4 against ωB97M-V": {"on_each_member's_sign": {"agree": 3, "disagree": 0, "too_close_to_tell": 6}, "on_each_pair's_order": {"agree": 28, "disagree": 0, "too_close_to_tell": 8}, "mean_difference": -5.23, "mean_absolute_difference_as_percent_of_the_mean_size": 78.6, "mean_absolute_difference_in_changes_between_members_as_percent_of_their_mean_size": 26.9}, "LC-ωPBE-D3(BJ) against ωB97M-V": {"on_each_member's_sign": {"agree": 3, "disagree": 0, "too_close_to_tell": 6}, "on_each_pair's_order": {"agree": 26, "disagree": 0, "too_close_to_tell": 10}, "mean_difference": -6.42, "mean_absolute_difference_as_percent_of_the_mean_size": 96.5, "mean_absolute_difference_in_changes_between_members_as_percent_of_their_mean_size": 25.4}, "ωB97M-V in C-PCM against ωB97M-V": {"on_each_member's_sign": {"agree": 4, "disagree": 1, "too_close_to_tell": 4}, "on_each_pair's_order": {"agree": 18, "disagree": 0, "too_close_to_tell": 18}, "mean_difference": 17.0, "mean_absolute_difference_as_percent_of_the_mean_size": 255.1, "mean_absolute_difference_in_changes_between_members_as_percent_of_their_mean_size": 59.4}}}]}